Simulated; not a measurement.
{"formula": "RbLaCr2O8", "space_group": "P4/nnc", "property": "Bader charges", "method": {"name": "r²SCAN, with Bader's analysis of the density", "program": "our DFT code", "known_error": "In our tests on over 100 crystals, our DFT code's and VASP's mean charges of an element differed by 0.01 e in the median, and by about 0.3 e at most, in perchlorates, where our DFT code's match a calculation with all the electrons."}, "notes": ["A Bader charge is not an oxidation state: in a salt it's usually smaller, and in an alloy it also counts how the atoms share the space.", "Our own script averages the atoms' charges, and gives any maximum of the density on a bond between two like atoms of a non-metal or metalloid to those atoms.", "The remaining notes are on the crystal's structure and ground state.", "In a chromate or an alkali metal's vanadate, the gap in r²SCAN can be too wide, as four were by 15 to 23% in our tests."], "structure": {"origin_choice": 2, "cell": {"a": 6.358, "c": 9.236}, "sites": [["Rb", "2a", 0.25, 0.25, 0.25], ["La", "2b", 0.25, 0.25, 0.75], ["Cr", "4d", 0.25, 0.75, 0], ["O", "16k", 0.0649, 0.6514, 0.1034]], "relaxed_in": "r²SCAN", "starting_structure": "a guess, made by putting other elements into another crystal's structure, and relaxing or resizing it with learned potentials"}, "values": {"mean_charges_e": {"Rb": 0.9, "La": 2.31, "Cr": 2.2, "O": -0.95}, "mean_basin_volumes_Å3": {"Rb": 27.3, "La": 18.1, "Cr": 7.1, "O": 15.9}}, "ground_state": {"method": "r²SCAN", "program": "our DFT code", "energy_above_hull_meV_per_atom": 0, "magnetic_order": "none"}, "run_times": {"this_property": ["Our DFT code, r²SCAN single point with Bader charges (24 atoms, 100 k-points): 45 s on 4 vCPUs (Intel Xeon)."]}}